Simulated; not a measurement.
{"what": "One Ar atom of 25 eV hits Si(100)-(2×1), with one Cl on each dimer atom, after 6.8 exchanges per nm² of Cl for F, along the normal, as an ion from a plasma would", "aimed_at": "a point 0.1 Å from the highest Si atom", "series": "Other records change one of the energy, the projectile, the angle, the aim and the surface.", "method": "Born–Oppenheimer dynamics on r²SCAN forces from plane-wave PAW DFT in VASP, at a cutoff of 400 eV, with the PAW files Si_GW, H_GW, F_GW_new and Ar_GW, the Γ point, Gaussian smearing of 0.08 eV and no dipole correction. Our script moved the atoms by velocity Verlet, with a varying time step. The slab was relaxed in r²SCAN, to forces of 0.03 eV/Å, and starts at rest, with no thermal or zero-point motion. The Ar arrives as a neutral atom with 25 eV far from the surface, and stands for an ion that has been neutralised on its way in. The atoms at the slab's back are on weak springs, with friction and a mass of at least 16 daltons, so that they take up the shock as a deep solid would. Atoms over 6.1 Å to the side of the first contact have a weaker friction, which takes up what would have spread sideways, unless the projectile has touched them or they're off their sites. Spin-polarised states are tried as atoms come loose. They're also tried every 70 steps while a bond is broken. If a trial's state is lower, and the atom or group that gains the moment is loose, that gets the difference back as motion, having been pulled back by too high a state. Otherwise the difference is lost. Whatever comes clear of the slab is taken out of the cell, and its energy is corrected for the rest of its way by calculating it and the slab apart. The run ends 60 fs after the last atom had 1 eV or was on its way out, or at a limit of time or steps. It goes on for up to 510 fs after the hardest collision while a halogen, or a projectile heavier than He, is driven in and most of the energy is potential, since it may then rebound. If a bond has changed, an atom other than H is over 2 Å from its place, or the slab has gained or lost an atom, it's then relaxed with its back held, which is a sudden quench.", "surface": "The slab was cut from the bulk crystal, with 7 atomic layers and an H-capped back. The lowest 2 layers and their H are held. The modified layer is the lowest of 10,885 structures that a search on learned potentials tried, of which r²SCAN+rVV10 in our DFT code relaxed and ranked the best. It needn't be the form that a plasma leaves. For this impact it was repeated sideways, to 2 times the area and thickened by 2.7 Å of its crystal. The cell is Si₁₄₄F₁₆H₃₂, over 236 Å², and 13.1 Å thick. Here only 64 atoms count as its back, and the rest are free. Before the impact, as judged by distance, 16 of the cell's 16 F atoms are already bonded to the host (as 16 SiF).", "known_errors": "This is one trajectory, and no yield or mean. The first collision changes smoothly with the aim and the energy, but what leaves and what damage stays can change wholly with a shift of a few tenths of an Å, as a real surface's vibrations would bring. The surface is undamaged, where one under a plasma is soon disordered. The electrons stay in their ground state, so an ion's neutralisation energy and any heating of the electrons are left out. Along the part of its path that lies no more than 1 Å outside the slab, Lindhard and Scharff's formula puts the projectile's loss to them at 0.4 eV (2% of its energy), which is only a rough guide for so slow an atom. The usual cells' sizes and frictions were tested with the learned potential NEP89 and a ZBL repulsion, on 780 impacts of Ar at 25 to 75 eV on 13 surfaces, against cells of about 800 to 1,500 atoms, which for the amorphous ones were wider but no deeper. The projectile's fate was the same in 97%, and the energy that it kept differed by a mean 0.4% of the impact's. Where either cell lost an atom off its top, both lost as many in about 70%. The counts of broken bonds differed by 28% of their mean. This sort of impact hasn't been checked against measurements.", "depths": "Depths count down from the host's top, which is the highest atom of its own elements in the slab at rest, outside any loose molecule, and are negative above that. Bonds are judged by distance.", "first_atoms_near_the_line_of_flight_in_r²SCAN": [{"atom": "F", "depth_Å": -1.51, "off_the_line_by_Å": 0.59, "bonded_to": "1 Si", "its_shortest_bond_Å": 1.61, "Bader_charge_e": -0.84}, {"atom": "Si", "depth_Å": 0.0, "off_the_line_by_Å": 0.1, "bonded_to": "3 Si and 1 F", "its_shortest_bond_Å": 1.61, "Bader_charge_e": 0.81}, {"atom": "Si", "depth_Å": 1.2, "off_the_line_by_Å": 1.95, "bonded_to": "4 Si", "its_shortest_bond_Å": 2.35}, {"atom": "Si", "depth_Å": 3.99, "off_the_line_by_Å": 1.18, "bonded_to": "4 Si", "its_shortest_bond_Å": 2.34}], "outcome_in_r²SCAN": "The Ar is reflected, and keeps 0.75 eV (3.0% of its energy). Nothing else leaves within 389 fs. Once relaxed, atoms of the slab that have moved by over 1 Å: 1 F (it began 1.5 Å above the host's top). The furthest move is 7.47 Å. Bonds between its remaining atoms that are broken: 1 Si–F and 1 Si–Si. New ones: 2 Si–F (1.76 to 1.77 Å).", "the_trajectory_in_r²SCAN": {"fs": 389, "steps": 180, "the_projectile's_greatest_depth_Å": -0.94, "its_closest_approaches_Å": {"F": 1.58, "Si": 2.21}, "falls_to_a_lower_electronic_state": ["0.05 eV at 83 fs"], "what_came_clear": [{"what": "Ar", "through": "the top", "clear_after_fs": 260, "kinetic_energy_far_away_eV": 0.75, "degrees_from_the_normal": 6, "turned_by_degrees": 174, "cost_of_the_rest_of_its_way_when_taken_out_eV": 0.03}], "greatest_kinetic_energy_of_one_of_the_slab's_atoms_eV": {"Si": {"in_the_trajectory": 7.07, "from_a_head-on_collision_of_two_free_atoms": 24.24}, "F": {"in_the_trajectory": 14.49, "from_a_head-on_collision_of_two_free_atoms": 21.84}}, "where_the_energy_is_at_the_end_eV": {"the_motion_of_all_that_left": 0.75, "the_motion_of_all_that_stayed": 6.7, "potential_energy": 9.44, "taken_up_by_friction": 8.08, "lost_in_changes_of_electronic_state": 0.05, "lost_by_the_total's_error": -0.02}, "some_steps": {"columns": ["fs", "the projectile's depth, Å", "its kinetic energy, eV", "its nearest atom, Å", "the slab's kinetic energy, eV", "the potential energy, eV"], "rows": [[1.2, -4.69, 25.01, "F 3.23", 0.0, -0.01], [7.1, -4.04, 24.86, "F 2.59", 0.0, 0.13], [13.0, -3.39, 23.14, "F 1.99", 0.06, 1.76], [20.4, -2.7, 12.52, "F 1.58", 4.04, 8.44], [30.5, -2.13, 6.29, "F 2.30", 16.28, 2.39], [43.4, -1.61, 4.02, "F 2.29", 15.54, 5.41], [63.8, -1.1, 0.73, "Si 2.25", 15.91, 8.29], [104.9, -0.97, 0.38, "Si 3.18", 10.87, 12.53], [146.2, -1.37, 0.54, "F 2.76", 5.42, 17.1], [215.2, -2.61, 0.8, "F 3.17", 6.96, 14.19], [248.2, -3.25, 0.79, "F 3.54", 6.76, 13.57], [290.2, null, null, null, 8.72, 10.19], [374.2, null, null, null, 6.63, 9.94]]}}, "the_hardest_collision": {"about": "The step with the greatest force on the projectile, before anything had left. Its potential energy counts from the slab at rest and the projectile far away, and is a single point in each method on r²SCAN's structures. ", "fs": 20.4, "depth_Å": -2.7, "nearest_atom": "F", "distance_Å": 1.58, "r²SCAN_force_eV_per_Å": 26.5, "the_projectile's_kinetic_energy_eV": 12.52, "potential_energy_eV": {"r²SCAN": 8.44, "r²SCAN+rVV10": 8.33, "PBEsol": 8.01, "RPBE": 8.77}, "the_methods'_spread": "0.76 eV, which is 3% of the impact's energy", "potential_energy_in_tests_eV": {"r²SCAN with a cutoff of 600 eV": 8.4}}, "afterwards": {"about": "The slab was relaxed in r²SCAN to forces of 0.06 eV/Å, which can leave a few tenths of an eV of strain. The lasting energy is that of this slab, and of each atom or group that was taken out, relaxed and at rest, over the untouched slab's and the free projectile's. The other methods' are single points on r²SCAN's structures. One k-point couples the damage to its periodic images, so each method's value includes +0.18 eV, by which a shifted 2×2 mesh changes r²SCAN's on the same structures.", "lasting_energy_eV (negative is downhill)": {"r²SCAN": 3.25, "r²SCAN+rVV10": 3.21, "PBEsol": 2.93, "RPBE": 3.24}, "methods_on_its_sign": "they agree", "starting_places_with_no_like_atom_within_1_Å": "1 F", "the_furthest_moves_of_over_1_Å": ["F from -0.48 0.35 1.51 to -5.21 3.97 -2.99"]}, "starting_structure": {"about": "36 atoms at and beneath the first contact, relaxed in r²SCAN. All places are in Cartesian Å, with x and y from the aim, and z from the host's top. The line of flight crosses x = y = 0 at z = 0.00.", "cell": [[10.872, 10.872, 0.0], [-10.872, 10.872, 0.0], [0.0, 0.0, 27.1]], "r²SCAN_gap_on_these_k-points_eV": 1.15, "atoms": ["F 1.99 -2.13 1.52", "F 4.71 0.59 1.52", "F -3.44 3.31 1.51", "F -0.73 -4.84 1.51", "F -0.48 0.35 1.51", "F 2.24 3.07 1.51", "F -3.20 -2.37 1.51", "Si -0.09 -0.03 0.00", "Si 1.61 -1.74 0.00", "Si 2.62 2.68 0.00", "Si -2.81 -2.75 0.00", "Si 4.33 0.98 0.00", "Si -1.10 -4.46 0.00", "Si -3.82 3.69 0.00", "Si 3.42 -0.83 -1.19", "Si 0.71 -3.55 -1.19", "Si -2.01 4.60 -1.19", "Si -4.73 1.88 -1.19", "Si 0.82 1.77 -1.20", "Si -1.90 -0.95 -1.20", "Si 3.54 4.49 -1.20", "Si -4.62 -3.66 -1.20", "Si -0.60 3.19 -2.45", "Si -3.31 0.47 -2.45", "Si 4.84 -2.25 -2.45", "Si 2.12 -4.97 -2.45", "Si 2.12 0.47 -2.67", "Si -0.59 -2.25 -2.67", "Si -1.95 1.83 -3.84", "Si 0.77 4.54 -3.84", "Si -4.67 -0.89 -3.84", "Si 0.77 -0.89 -3.99", "Si 3.48 1.82 -3.99", "Si -1.95 -3.61 -3.99", "Si -0.62 0.49 -5.27", "Si 2.15 -2.28 -5.27"]}, "run_times": ["r²SCAN relaxation in VASP (192 atoms): 2,376 s on 32 vCPUs (AMD EPYC).", "single points of a free atom or molecule in VASP, in several spin states (r²SCAN), 2 runs (1 atoms): 32 to 34 s each on 16 vCPUs (AMD EPYC, Intel Xeon).", "a leg of a r²SCAN trajectory in VASP, 6 runs (193 atoms): 922 to 8,648 s each on 32 vCPUs (AMD EPYC, Intel Xeon).", "r²SCAN relaxation in VASP, after an impact (192 atoms): 2,650 s on 32 vCPUs (AMD EPYC).", "single points in VASP (r²SCAN, r²SCAN+rVV10, PBEsol, RPBE), 3 runs (192 to 193 atoms): 473 to 1,288 s each on 32 vCPUs (AMD EPYC, Intel Xeon).", "single points of a free atom or molecule in VASP, in several spin states (r²SCAN, r²SCAN+rVV10, PBEsol, RPBE) (1 atoms): 54 s on 16 vCPUs (AMD EPYC).", "single point in VASP (r²SCAN), 4 runs (192 to 193 atoms): 381 to 756 s each on 32 vCPUs (AMD EPYC, Intel Xeon).", "r²SCAN single point in VASP, with Bader's charges by critic2 (192 atoms): 471 s on 32 vCPUs (AMD EPYC)."]}